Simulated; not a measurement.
{"formula": "Mg3In4", "space_group": "Cmmm", "property": "orbital make-up of the electronic states", "method": {"name": "r²SCAN, with Löwdin's projections of the states", "program": "our DFT code", "known_error": "In our tests on 61 crystals, our DFT code and VASP agreed within 0.05 eV on a centre and 1 point on a share nine times in ten, but another choice of orbitals often changes a share by 10 to 60% of itself, and typically moves a centre by 0.1 eV, or by 0.3 for an early metal's d and 0.7 for a metal's p."}, "notes": ["Our DFT code projects the states on free atoms' orbitals, made orthogonal by Löwdin's method, and our own script averages over energy, so counts and shares are approximate.", "A shell's centre is the mean energy of the middle 80% of its filled states, over all its element's atoms, and its marks are the means around their 10% and 90% points. Its count includes its share of the bonds, so a formally empty shell has one too.", "Energies are from the Fermi level, and states are counted down to −17 eV. A shell may have gaps between its marks, so its centre is a mean and needn't be a level. Weight in a distant band can pull a mark far out, and the centre too.", "Densities of states are of both spins, and are converged to about 5%, except beside narrow peaks and in dips. Those at the Fermi level are averaged over about 0.1 eV, so beside a steep edge they take in its tail.", "The rest of the states lies in shells that aren't named, such as most elements' outer s, or in no orbital, as between the atoms. Most metals' empty p shells aren't projected on, so their neighbours' counts and shares take in part of that weight.", "These states are calculated without spin–orbit coupling, which would split In 5p."], "structure": {"cell": {"a": 3.284, "b": 30.878, "c": 3.211}, "sites": [["Mg", "2a", 0, 0, 0], ["Mg", "4i", 0, 0.1394, 0], ["In", "4j", 0, 0.292, 0.5], ["In", "4j", 0, 0.4302, 0.5]], "relaxed_in": "r²SCAN", "starting_structure": "a guess, made by putting other elements into another crystal's structure, and relaxing or resizing it with learned potentials"}, "values": {"filled_shells": {"In 5s": {"electrons_per_atom": 1.4, "centre_eV": -5.36, "lower_mark_eV": -8.4, "upper_mark_eV": -1.4}, "In 5p": {"electrons_per_atom": 2.5, "centre_eV": -3.06, "lower_mark_eV": -7.0, "upper_mark_eV": -0.6}}, "states_at_the_fermi_level_per_eV_per_atom": 0.36, "mean_states_per_eV_per_atom_in_ranges_from_the_fermi_level": {"−1.5 to 0 eV": 0.37, "−0.3 to 0 eV": 0.34, "0 to 0.3 eV": 0.36, "0 to 1.5 eV": 0.39}, "shares_at_the_fermi_level_percent": {"In 5p": 62, "In 5s": 15, "the rest": 23}, "states_at_the_fermi_level_per_eV_per_atom_of_its_element": {"In 5s": 0.097, "In 5p": 0.39}}, "ground_state": {"method": "r²SCAN", "program": "our DFT code", "energy_above_hull_meV_per_atom": 0, "magnetic_order": "none"}, "notes_on_the_results": {"notes": ["Within 1.5 eV of the Fermi level the density of states, per eV and atom and averaged over about 0.1 eV, is highest (0.43) at +1.10 eV. Within 1.5 eV of the Fermi level it is lowest (0.34) at −0.20 eV."]}, "run_times": {"this_property": ["Our DFT code, r²SCAN single point with density of states (7 atoms, 11×11×11 k-mesh, 20×20×20 k-mesh for the density of states): 51 s on 16 vCPUs (AMD EPYC)."]}}